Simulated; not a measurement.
{"step": "Hf(NH2)Cl* → Hf(NH)Cl* + H*", "face": "HfN(100)", "method": "r²SCAN+rVV10 single points in two plane-wave PAW programs, our DFT code and VASP 6.6.1 (at 600 eV, mostly on its GW or hard potentials, with real-space projectors and from a rough start in RPBE), on a saddle and the minima on its two sides, as rev-vdW-DF2 made them from a learned potential's path. They share the slab of 80 atoms, the k-mesh and the smearing. Both values are without spin, so that they can be compared. rev-vdW-DF2 found no moment at the saddle, though r²SCAN may have a lower, magnetic state. The minima needn't be the lowest states of the reactants and products, and a star marks what is adsorbed. This tests the programs, and says nothing of the functional's own error.", "bonded": {"before": "Hf to 4 Hf and 1 N; Cl to 1 Hf; N to 1 Hf", "top": "Hf to 4 Hf and 1 N; Cl to 1 Hf; N to 1 Hf", "after": "Hf to 4 Hf and 1 N; Cl to 1 Hf; N to 1 Hf; H to 1 Hf"}, "top_above_the_minimum_before_it_eV": {"our DFT code": 0.828, "VASP": 0.824, "difference": "0.004 eV, 0.5% of their mean size"}, "top_above_the_minimum_after_it_eV": {"our DFT code": 1.756, "VASP": 1.752, "difference": "0.004 eV, 0.2% of their mean size"}, "run_times": ["r²SCAN+rVV10 single point on a slab in our DFT code, with a search for lower electronic states, 3 runs (85 atoms): 195 to 728 s each on 16 vCPUs (AMD EPYC, Intel Xeon)."]}